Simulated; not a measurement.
{"series": "Selective deposition: Y(MeCp)₃ [tris(methylcyclopentadienyl)yttrium] on a layer of SiMe₃(NMe₂) [(dimethylamino)trimethylsilane] on each surface", "what_changes": "the surface", "about": "These values are gathered from the members' own records, and the series may have further members that aren't given here. A pair of members is compared in the methods that have both. The methods disagree on it if two put it in opposite orders, each by more than any stated margin, and it's otherwise too close to tell if one is within that margin. Signs are counted likewise. A percentage is null where the mean size is within the margin. Agreement between methods doesn't show that they're right.", "quantities": [{"quantity": "the whole precursor's adsorption energy on the full layer, in eV", "methods_and_checks": ["Plane-wave PAW DFT on slabs in the DFT code. Learned potentials proposed the structures, r²SCAN+rVV10 converged them, and any other method is a single point on those. Energies have no zero-point terms. Each member has the fastest of its searched reactions, by transition-state theory at 250 °C and 10 Pa, so the sort can change along the series. A product can fall back until its by-product leaves, or until a further step uses it up, which is assumed to take a second. An H atom that splits off an arriving molecule on a metal is assumed not to return. The layer is one packing in a small periodic cell, on an ideal slab, and a missing molecule repeats in every cell. A real layer has a range of gaps, and boundaries and dirt, and can spread aside to make room. A co-reactant can also change it, as by hydrolysing a silane's remaining ligands. So these numbers don't say whether a real film grows. No barrier in a layer has been checked against a measurement. Forty cases on layers were searched again, from another seed and with twice the effort. In r²SCAN+rVV10, 76 bound states moved by 0.06 eV on average (5% of the binding), and three were lower by 0.2 to 0.9 eV. 126 reactions' tops moved by 0.15 eV (13% of their mean distance from the gas's level): 12 were lower by 0.2 to 1.3 eV, and 14 higher by 0.2 to 1.0. So the fastest rate at 250 °C moved over a hundredfold on 17 of 75 faces. Both searches share their potentials and their rules for sites, and can miss the same path. These are calculated steps on ideal slabs, and no forecast of whether or where a film grows, even where the methods agree. A rule that we built on such steps called 22 of 50 published cases of selective deposition rightly (44%), where always saying “no selectivity” gets 25."], "members": [{"member": "amorphous HfO₂ with 6.7 OH per nm²", "r²SCAN+rVV10": -0.89, "rev-vdW-DF2": -0.75, "optB88-vdW": -1.22, "HSE06-D3(BJ)": -1.01, "ωB97M-V": -1.08}, {"member": "amorphous SiO₂ with 4.1 OH per nm²", "r²SCAN+rVV10": -0.76, "rev-vdW-DF2": -0.69, "optB88-vdW": -1.04, "HSE06-D3(BJ)": -0.81}, {"member": "bare W(110)", "r²SCAN+rVV10": -0.77, "rev-vdW-DF2": -0.67, "optB88-vdW": -0.99}], "agreement": {"margin": 0.1, "all methods": {"on_each_member's_sign": {"agree": 3, "disagree": 0}, "on_each_pair's_order": {"agree": 0, "disagree": 0, "too_close_to_tell": 3}}, "rev-vdW-DF2 against r²SCAN+rVV10": {"on_each_member's_sign": {"agree": 3, "disagree": 0}, "on_each_pair's_order": {"agree": 0, "disagree": 0, "too_close_to_tell": 3}, "mean_difference": 0.103, "mean_absolute_difference_as_percent_of_the_mean_size": 12.8, "mean_absolute_difference_in_changes_between_members_as_percent_of_their_mean_size": null}, "optB88-vdW against r²SCAN+rVV10": {"on_each_member's_sign": {"agree": 3, "disagree": 0}, "on_each_pair's_order": {"agree": 2, "disagree": 0, "too_close_to_tell": 1}, "mean_difference": -0.277, "mean_absolute_difference_as_percent_of_the_mean_size": 34.3, "mean_absolute_difference_in_changes_between_members_as_percent_of_their_mean_size": null}, "HSE06-D3(BJ) against r²SCAN+rVV10": {"on_each_member's_sign": {"agree": 2, "disagree": 0}, "on_each_pair's_order": {"agree": 1, "disagree": 0}, "mean_difference": -0.085, "mean_absolute_difference_as_percent_of_the_mean_size": 10.3, "mean_absolute_difference_in_changes_between_members_as_percent_of_their_mean_size": 53.8}}}, {"quantity": "the energy of the fastest reaction's top on the full layer, from the reactants, in eV", "methods_and_checks": ["Plane-wave PAW DFT on slabs in the DFT code. Learned potentials proposed the structures, r²SCAN+rVV10 converged them, and any other method is a single point on those. Energies have no zero-point terms. Each member has the fastest of its searched reactions, by transition-state theory at 250 °C and 10 Pa, so the sort can change along the series. A product can fall back until its by-product leaves, or until a further step uses it up, which is assumed to take a second. An H atom that splits off an arriving molecule on a metal is assumed not to return. The layer is one packing in a small periodic cell, on an ideal slab, and a missing molecule repeats in every cell. A real layer has a range of gaps, and boundaries and dirt, and can spread aside to make room. A co-reactant can also change it, as by hydrolysing a silane's remaining ligands. So these numbers don't say whether a real film grows. No barrier in a layer has been checked against a measurement. Forty cases on layers were searched again, from another seed and with twice the effort. In r²SCAN+rVV10, 76 bound states moved by 0.06 eV on average (5% of the binding), and three were lower by 0.2 to 0.9 eV. 126 reactions' tops moved by 0.15 eV (13% of their mean distance from the gas's level): 12 were lower by 0.2 to 1.3 eV, and 14 higher by 0.2 to 1.0. So the fastest rate at 250 °C moved over a hundredfold on 17 of 75 faces. Both searches share their potentials and their rules for sites, and can miss the same path. These are calculated steps on ideal slabs, and no forecast of whether or where a film grows, even where the methods agree. A rule that we built on such steps called 22 of 50 published cases of selective deposition rightly (44%), where always saying “no selectivity” gets 25."], "members": [{"member": "amorphous HfO₂ with 6.7 OH per nm²", "note": "O–H* + Y(MeCp)₃ → O–Y(MeCp)₂* + MeCpH. Somewhere on its path other bonds changed too, or an inhibitor was pushed up.", "r²SCAN+rVV10": 1.69, "rev-vdW-DF2": 1.77, "optB88-vdW": 1.18, "HSE06-D3(BJ)": 1.7, "ωB97M-V": 1.62}, {"member": "amorphous SiO₂ with 4.1 OH per nm²", "note": "O–H* + Y(MeCp)₃ → O–Y(MeCp)₂* + MeCpH, where the product has changes beyond this equation (1 more C₆H₇ parted from the Y). Its product has a C₆H₇ with no bond to the face or the layer. Whether that would stay wasn't calculated. Somewhere on its path other bonds changed too, or an inhibitor was pushed up.", "r²SCAN+rVV10": 2.46, "rev-vdW-DF2": 2.68, "optB88-vdW": 2.18, "HSE06-D3(BJ)": 2.63}, {"member": "bare W(110)", "note": "Y(MeCp)₃ → C₁₈H₂₀Y* + H*, by C–H scission. Somewhere on its path inhibitors have moved across the face, with no barrier calculated for that.", "r²SCAN+rVV10": 0.49, "rev-vdW-DF2": 0.7, "optB88-vdW": 0.41}], "agreement": {"margin": 0.1, "all methods": {"on_each_member's_sign": {"agree": 3, "disagree": 0}, "on_each_pair's_order": {"agree": 3, "disagree": 0}}, "rev-vdW-DF2 against r²SCAN+rVV10": {"on_each_member's_sign": {"agree": 3, "disagree": 0}, "on_each_pair's_order": {"agree": 3, "disagree": 0}, "mean_difference": 0.17, "mean_absolute_difference_as_percent_of_the_mean_size": 11.0, "mean_absolute_difference_in_changes_between_members_as_percent_of_their_mean_size": 7.1}, "optB88-vdW against r²SCAN+rVV10": {"on_each_member's_sign": {"agree": 3, "disagree": 0}, "on_each_pair's_order": {"agree": 3, "disagree": 0}, "mean_difference": -0.29, "mean_absolute_difference_as_percent_of_the_mean_size": 18.7, "mean_absolute_difference_in_changes_between_members_as_percent_of_their_mean_size": 21.8}, "HSE06-D3(BJ) against r²SCAN+rVV10": {"on_each_member's_sign": {"agree": 2, "disagree": 0}, "on_each_pair's_order": {"agree": 1, "disagree": 0}, "mean_difference": 0.09, "mean_absolute_difference_as_percent_of_the_mean_size": 4.3, "mean_absolute_difference_in_changes_between_members_as_percent_of_their_mean_size": 20.8}}}, {"quantity": "the whole precursor's adsorption energy on the layer with one molecule missing, in eV", "methods_and_checks": ["Plane-wave PAW DFT on slabs in the DFT code. Learned potentials proposed the structures, r²SCAN+rVV10 converged them, and any other method is a single point on those. Energies have no zero-point terms. Each member has the fastest of its searched reactions, by transition-state theory at 250 °C and 10 Pa, so the sort can change along the series. A product can fall back until its by-product leaves, or until a further step uses it up, which is assumed to take a second. An H atom that splits off an arriving molecule on a metal is assumed not to return. The layer is one packing in a small periodic cell, on an ideal slab, and a missing molecule repeats in every cell. A real layer has a range of gaps, and boundaries and dirt, and can spread aside to make room. A co-reactant can also change it, as by hydrolysing a silane's remaining ligands. So these numbers don't say whether a real film grows. No barrier in a layer has been checked against a measurement. Forty cases on layers were searched again, from another seed and with twice the effort. In r²SCAN+rVV10, 76 bound states moved by 0.06 eV on average (5% of the binding), and three were lower by 0.2 to 0.9 eV. 126 reactions' tops moved by 0.15 eV (13% of their mean distance from the gas's level): 12 were lower by 0.2 to 1.3 eV, and 14 higher by 0.2 to 1.0. So the fastest rate at 250 °C moved over a hundredfold on 17 of 75 faces. Both searches share their potentials and their rules for sites, and can miss the same path. These are calculated steps on ideal slabs, and no forecast of whether or where a film grows, even where the methods agree. A rule that we built on such steps called 22 of 50 published cases of selective deposition rightly (44%), where always saying “no selectivity” gets 25."], "members": [{"member": "amorphous HfO₂ with 6.7 OH per nm²", "r²SCAN+rVV10": -1.09, "rev-vdW-DF2": -0.87, "optB88-vdW": -1.36, "HSE06-D3(BJ)": -1.25, "ωB97M-V": -1.3}, {"member": "amorphous SiO₂ with 4.1 OH per nm²", "r²SCAN+rVV10": -0.94, "rev-vdW-DF2": -0.86, "optB88-vdW": -1.27, "HSE06-D3(BJ)": -1.03, "ωB97M-V": -1.08}, {"member": "bare W(110)", "r²SCAN+rVV10": -2.61, "rev-vdW-DF2": -2.22, "optB88-vdW": -2.29}], "agreement": {"margin": 0.1, "all methods": {"on_each_member's_sign": {"agree": 3, "disagree": 0}, "on_each_pair's_order": {"agree": 2, "disagree": 0, "too_close_to_tell": 1}}, "rev-vdW-DF2 against r²SCAN+rVV10": {"on_each_member's_sign": {"agree": 3, "disagree": 0}, "on_each_pair's_order": {"agree": 2, "disagree": 0, "too_close_to_tell": 1}, "mean_difference": 0.23, "mean_absolute_difference_as_percent_of_the_mean_size": 14.9, "mean_absolute_difference_in_changes_between_members_as_percent_of_their_mean_size": 18.6}, "optB88-vdW against r²SCAN+rVV10": {"on_each_member's_sign": {"agree": 3, "disagree": 0}, "on_each_pair's_order": {"agree": 2, "disagree": 0, "too_close_to_tell": 1}, "mean_difference": -0.0933, "mean_absolute_difference_as_percent_of_the_mean_size": 19.8, "mean_absolute_difference_in_changes_between_members_as_percent_of_their_mean_size": 38.9}, "HSE06-D3(BJ) against r²SCAN+rVV10": {"on_each_member's_sign": {"agree": 2, "disagree": 0}, "on_each_pair's_order": {"agree": 1, "disagree": 0}, "mean_difference": -0.125, "mean_absolute_difference_as_percent_of_the_mean_size": 12.3, "mean_absolute_difference_in_changes_between_members_as_percent_of_their_mean_size": 46.7}, "ωB97M-V against r²SCAN+rVV10": {"on_each_member's_sign": {"agree": 2, "disagree": 0}, "on_each_pair's_order": {"agree": 1, "disagree": 0}, "mean_difference": -0.175, "mean_absolute_difference_as_percent_of_the_mean_size": 17.2, "mean_absolute_difference_in_changes_between_members_as_percent_of_their_mean_size": 46.7}}}, {"quantity": "the energy of the fastest reaction's top on the layer with one molecule missing, from the reactants, in eV", "methods_and_checks": ["Plane-wave PAW DFT on slabs in the DFT code. Learned potentials proposed the structures, r²SCAN+rVV10 converged them, and any other method is a single point on those. Energies have no zero-point terms. Each member has the fastest of its searched reactions, by transition-state theory at 250 °C and 10 Pa, so the sort can change along the series. A product can fall back until its by-product leaves, or until a further step uses it up, which is assumed to take a second. An H atom that splits off an arriving molecule on a metal is assumed not to return. The layer is one packing in a small periodic cell, on an ideal slab, and a missing molecule repeats in every cell. A real layer has a range of gaps, and boundaries and dirt, and can spread aside to make room. A co-reactant can also change it, as by hydrolysing a silane's remaining ligands. So these numbers don't say whether a real film grows. No barrier in a layer has been checked against a measurement. Forty cases on layers were searched again, from another seed and with twice the effort. In r²SCAN+rVV10, 76 bound states moved by 0.06 eV on average (5% of the binding), and three were lower by 0.2 to 0.9 eV. 126 reactions' tops moved by 0.15 eV (13% of their mean distance from the gas's level): 12 were lower by 0.2 to 1.3 eV, and 14 higher by 0.2 to 1.0. So the fastest rate at 250 °C moved over a hundredfold on 17 of 75 faces. Both searches share their potentials and their rules for sites, and can miss the same path. These are calculated steps on ideal slabs, and no forecast of whether or where a film grows, even where the methods agree. A rule that we built on such steps called 22 of 50 published cases of selective deposition rightly (44%), where always saying “no selectivity” gets 25."], "members": [{"member": "amorphous HfO₂ with 6.7 OH per nm²", "note": "O–H* + Y(MeCp)₃ → O–Y(MeCp)₂* + MeCpH. Somewhere on its path other bonds changed too, or an inhibitor was pushed up.", "r²SCAN+rVV10": 0.27, "rev-vdW-DF2": 0.42, "optB88-vdW": -0.13, "HSE06-D3(BJ)": 0.12, "ωB97M-V": 0.29}, {"member": "amorphous SiO₂ with 4.1 OH per nm²", "note": "O–H* + Y(MeCp)₃ → O–Y(MeCp)₂* + MeCpH.", "r²SCAN+rVV10": -0.06, "rev-vdW-DF2": 0.12, "optB88-vdW": -0.41, "HSE06-D3(BJ)": 0.05, "ωB97M-V": -0.15}, {"member": "bare W(110)", "note": "Y(MeCp)₃ → C₁₈H₂₀Y* + H*, by C–H scission.", "r²SCAN+rVV10": -1.48, "rev-vdW-DF2": -1.11, "optB88-vdW": -1.12}], "agreement": {"margin": 0.1, "all methods": {"on_each_member's_sign": {"agree": 1, "disagree": 2}, "on_each_pair's_order": {"agree": 2, "disagree": 0, "too_close_to_tell": 1}}, "rev-vdW-DF2 against r²SCAN+rVV10": {"on_each_member's_sign": {"agree": 2, "disagree": 0, "too_close_to_tell": 1}, "on_each_pair's_order": {"agree": 3, "disagree": 0}, "mean_difference": 0.233, "mean_absolute_difference_as_percent_of_the_mean_size": 38.7, "mean_absolute_difference_in_changes_between_members_as_percent_of_their_mean_size": 12.6}, "optB88-vdW against r²SCAN+rVV10": {"on_each_member's_sign": {"agree": 1, "disagree": 1, "too_close_to_tell": 1}, "on_each_pair's_order": {"agree": 3, "disagree": 0}, "mean_difference": -0.13, "mean_absolute_difference_as_percent_of_the_mean_size": 61.3, "mean_absolute_difference_in_changes_between_members_as_percent_of_their_mean_size": 43.4}, "HSE06-D3(BJ) against r²SCAN+rVV10": {"on_each_member's_sign": {"agree": 1, "disagree": 0, "too_close_to_tell": 1}, "on_each_pair's_order": {"agree": 0, "disagree": 0, "too_close_to_tell": 1}, "mean_difference": -0.02, "mean_absolute_difference_as_percent_of_the_mean_size": 78.8, "mean_absolute_difference_in_changes_between_members_as_percent_of_their_mean_size": 78.8}, "ωB97M-V against r²SCAN+rVV10": {"on_each_member's_sign": {"agree": 1, "disagree": 0, "too_close_to_tell": 1}, "on_each_pair's_order": {"agree": 1, "disagree": 0}, "mean_difference": -0.035, "mean_absolute_difference_as_percent_of_the_mean_size": 33.3, "mean_absolute_difference_in_changes_between_members_as_percent_of_their_mean_size": 33.3}}}]}